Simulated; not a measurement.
{"subject": "Diffusion of In along the coincidence interface of Cu(111) with β-Si3N4(0001)", "series": ["Solutes and the host's own atoms diffusing along the coincidence interface of Cu(111) with β-Si3N4(0001), in which the moving element changes", "Diffusion of In along interfaces of Cu (fcc), in which the liner or cap changes"], "method": "Plane-wave PAW r²SCAN, at a cutoff of 510 eV, with no spin–orbit coupling, zero-point energy, tunnelling or entropy. The periodic cell has 116 sites and one defect, 7.6 Å from its images. Its size is fixed, as are the atoms at its second interface, 14.0 Å away through the Cu and 11.9 Å on the other side. The perfect crystal's cell has 108 sites, and meshes that are about as dense. A learned potential proposed the defect's forms and the hops between them, some of several atoms at once, from 4.5 Å into the Cu, where heights are negative, to 1.0 Å beyond the interface. The guest wasn't tried on the sites of the Si3N4 or inside that, where it may lie lower. An optimiser of ours then relaxed on r²SCAN's forces the forms that might be lowest, and the forms and saddles of the lowest routes, aiming at 0.03 eV/Å, on 6 k-points and with a Gaussian smearing of 0.25 eV. Those runs had no spin. It passed by those of the host's hops that the potential, corrected by the case's DFT results, put about 0.3 eV or more under their route's top. Hops in which atoms pass from site to site in a ring round the cell were left out. Each relaxed hop was traced from end to end, in steps that move no atom by more than about 1 Å, so a short one may have no points but its ends and its top. No frequencies were calculated. Each energy is a single point on 42 k-points, with a search for lower electronic states, extrapolated from a smearing of 0.15 eV. There the program solves a few k-points and interpolates to the rest, and the search's trials take a coarser mesh. The other methods are such single points on r²SCAN's deciding structures, on 42 k-points, scaled to their own volume of Cu: PBEsol (480 eV, lengths × 0.9964) and RPBE (480 eV, lengths × 1.0269). Lengths, charges and moments are r²SCAN's. A route is a chain of hops that carries In on without end, at least partly along the named direction, and its migration barrier is its highest point over that defect's lowest form. A guest and its vacancy or extra atom travel together, within about half the cell's width, so routes on which they part are left out. Each activation energy counts from the lowest state in its own cell, so where the interface binds the mover it can have a higher one than the crystal and still carry more. An activation energy adds the cost of forming that defect from the lowest state of In in the same cell, with the host's atoms taken from or given to the perfect crystal.", "known_errors": "In random cases without a gap, a second search, twice as hard and on another potential, changed the easiest direction's value by 0.03 eV on average (2% of the mean value), and by over 0.1 eV in 4 of 32, and the other direction's by 0.02 eV on average (1% of the mean value), and by over 0.1 eV in 3 of 32. In tests, mostly of metals' grain boundaries, a new search in a cell of about twice the area changed the easiest direction's value by 0.15 eV on average (8% of the mean value), and by over 0.1 eV in 7 of 12, and the other direction's by 0.13 eV on average (6% of the mean value), and by over 0.1 eV in 3 of 11. One ordered boundary or interface at 0 K isn't a real one, which is more disordered and has many routes.", "lab_check": "This sort missed its lab check, of activation energies along wires' interfaces. Differences between liners or caps were off by 0.39 eV, or 128% of their measured size. Real liners and caps are often amorphous, and ours are crystals.", "clean_interface": {"method": "r²SCAN", "surface_cells_of_wire_and_partner": [9, 1], "angle_between_their_shortest_lattice_vectors_deg": 0.0, "wire_strain_percent": 0, "partner_principal_strains_percent": [-0.3, -0.3], "wire_thickness_A": 14.0, "partner_thickness_A": 11.8, "wire_atoms_in_a_full_layer": 9, "wire_atoms_added_at_the_interface": -3, "wires_outer_layers": [{"atoms": 6, "spacing_from_the_partners_first_layer_A": 1.36}], "pairs_across_the_interface": {"Cu-N": {"shortest_A": 2.0, "within_2.44_A": {"pairs_per_nm2": 12.0, "mean_A": 2.01}}, "Cu-Si": {"shortest_A": 2.43, "within_2.92_A": {"pairs_per_nm2": 12.0, "mean_A": 2.51}}}, "work_of_parting_one_layer_within_the_wire_J_m2": 2.68, "found_by": "learned potentials' searches over translations and the number of the wire's atoms, with the lowest forms relaxed in r²SCAN. The orientation and termination were chosen, and the interface was kept sharp."}, "doubts": ["Some of these results are doubtful; see the notes after them."], "in_the_perfect_crystal": [{"defect": "In on a site", "searched": {"PET-MAD": {"starts": 5, "forms": 1}, "r²SCAN": {"forms": 1}}, "forms": [{"form": "A", "In": {"neighbours_A": {"Cu": [2.61, 2.61, 2.61, 2.61, 2.62, 2.62, 2.62, 2.62, 2.62, 2.62, 2.62, 2.62]}, "next_atom_beyond_those_A": 3.58, "Voronoi_volume_A3": 12.7, "from_the_nearest_Cu_site_A": 0.0, "Bader_charge_e": 0.41}, "over_the_lowest_form_eV": {"r²SCAN": 0.0}}], "lowest_form_over_the_lowest_state_of_In_here_eV": {"r²SCAN": 0.0, "PBEsol": 0.0, "RPBE": 0.0}}, {"defect": "In in place of Cu, with one Cu vacancy", "searched": {"PET-MAD": {"starts": 20, "forms": 5, "paths": 9}, "r²SCAN": {"forms": 2, "paths": 2, "further_tops_looked_at": 1}}, "forms": [{"form": "A", "In": {"neighbours_A": {"Cu": [2.56, 2.56, 2.56, 2.56, 2.61, 2.61, 2.69, 2.69, 2.69, 2.69, 2.76]}, "next_atom_beyond_those_A": 3.38, "Voronoi_volume_A3": 14.1, "from_the_nearest_Cu_site_A": 0.22, "Bader_charge_e": 0.43}, "emptiest_Cu_site_before_it_was_emptied": {"neighbours_A": {"Cu": [2.53, 2.53, 2.53, 2.53, 2.53, 2.53, 2.53, 2.53, 2.53, 2.53, 2.53, 2.53]}, "next_atom_beyond_those_A": 3.58, "Voronoi_volume_A3": 11.4}, "nearest_atom_to_that_site_now_A": 2.31, "In_to_that_A": 2.31, "over_the_lowest_form_eV": {"r²SCAN": 0.0}}, {"form": "B", "In": {"neighbours_A": {"Cu": [2.61, 2.61, 2.61, 2.61, 2.61, 2.62, 2.62, 2.62, 2.62, 2.62, 2.62, 2.62]}, "next_atom_beyond_those_A": 3.56, "Voronoi_volume_A3": 12.7, "from_the_nearest_Cu_site_A": 0.02, "Bader_charge_e": 0.42}, "emptiest_Cu_site_before_it_was_emptied": {"neighbours_A": {"Cu": [2.53, 2.53, 2.53, 2.53, 2.53, 2.53, 2.53, 2.53, 2.53, 2.53, 2.53, 2.53]}, "next_atom_beyond_those_A": 3.58, "Voronoi_volume_A3": 11.4}, "nearest_atom_to_that_site_now_A": 2.43, "In_to_that_A": 4.36, "over_the_lowest_form_eV": {"r²SCAN": 0.29}}], "lowest_form_over_the_lowest_state_of_In_here_eV": {"r²SCAN": 0.86, "PBEsol": 0.96, "RPBE": 0.76}, "main_hops": [{"hop": 1, "between_forms": ["A", "A"], "atoms_that_move_A": [["In", 2.09]], "In_at_the_top": {"neighbours_A": {"Cu": [2.46, 2.46, 2.46, 2.46, 2.79, 2.79, 2.79, 2.79]}, "next_atom_beyond_those_A": 3.32, "Voronoi_volume_A3": 15.6, "Bader_charge_e": 0.5}, "top_over_its_two_ends_eV": {"r²SCAN": [0.43, 0.43]}, "top_over_the_lowest_form_eV": {"r²SCAN": 0.43}}, {"hop": 2, "between_forms": ["A", "B"], "atoms_that_move_A": [["Cu", 2.42]], "Cu_at_the_top": {"neighbours_A": {"Cu": [2.34, 2.34, 2.34, 2.35]}, "next_atom_beyond_those_A": 2.74, "Voronoi_volume_A3": 14.5, "Bader_charge_e": 0.07}, "top_over_its_two_ends_eV": {"r²SCAN": [0.83, 0.54]}, "top_over_the_lowest_form_eV": {"r²SCAN": 0.83}}], "lowest_route_in_any_direction": {"hops_in_a_repeat": 7, "repeat_A": 2.53, "highest_hop": 2, "migration_barrier_eV": {"r²SCAN": 0.83, "PBEsol": 0.84, "RPBE": 0.71}}}, {"defect": "In as an interstitial, or on a site beside an interstitial Cu atom", "not_calculated": "The learned potential put this defect's forms, and any routes that it found, over 1 eV above another's."}], "at_the_interface": [{"defect": "In on a site", "searched": {"PET-MAD": {"starts": 21, "forms": 5}, "r²SCAN": {"forms": 2}}, "forms": [{"form": "A", "In": {"height_A": -2.46, "neighbours_A": {"Cu": [2.55, 2.57, 2.57, 2.58, 2.59, 2.63, 2.66, 2.76, 2.79, 2.81]}, "next_atom_beyond_those_A": 3.28, "Voronoi_volume_A3": 14.9, "from_the_nearest_Cu_site_A": 0.32, "Bader_charge_e": 0.48}, "over_the_lowest_form_eV": {"r²SCAN": 0.0}}], "lowest_form_over_the_lowest_state_of_In_here_eV": {"r²SCAN": 0.0, "PBEsol": 0.0, "RPBE": 0.0}}, {"defect": "In in place of Cu, with one Cu vacancy", "searched": {"PET-MAD": {"starts": 102, "forms": 72, "paths": 334}, "r²SCAN": {"forms": 15, "paths": 11, "further_tops_looked_at": 20}}, "forms": [{"form": "A", "In": {"height_A": -1.98, "neighbours_A": {"Cu": [2.65, 2.65, 2.66, 2.67, 2.7, 2.7, 2.79, 3.13, 3.14, 3.18, 3.3], "N": [3.01, 3.24], "Si": [3.03, 3.38]}, "next_atom_beyond_those_A": 3.99, "Voronoi_volume_A3": 16.8, "from_the_nearest_Cu_site_A": 0.78, "Bader_charge_e": 0.56}, "emptiest_Cu_site_before_it_was_emptied": {"height_A": -0.68, "neighbours_A": {"N": [2.01]}, "next_atom_beyond_those_A": 2.46, "Voronoi_volume_A3": 12.8}, "nearest_atom_to_that_site_now_A": 1.81, "In_to_that_A": 1.81, "over_the_lowest_form_eV": {"r²SCAN": 0.0}}, {"form": "B", "In": {"height_A": -2.56, "neighbours_A": {"Cu": [2.5, 2.55, 2.55, 2.61, 2.62, 2.63, 2.66, 2.68, 2.69, 2.7, 2.78]}, "next_atom_beyond_those_A": 3.24, "Voronoi_volume_A3": 13.7, "from_the_nearest_Cu_site_A": 0.29, "Bader_charge_e": 0.43}, "emptiest_Cu_site_before_it_was_emptied": {"height_A": -2.75, "neighbours_A": {"Cu": [2.49, 2.49, 2.51, 2.51, 2.51, 2.51, 2.51, 2.51, 2.52, 2.56]}, "next_atom_beyond_those_A": 3.47, "Voronoi_volume_A3": 13.0}, "nearest_atom_to_that_site_now_A": 2.29, "In_to_that_A": 4.1, "over_the_lowest_form_eV": {"r²SCAN": 0.87}}, {"form": "C", "In": {"height_A": -2.65, "neighbours_A": {"Cu": [2.49, 2.56, 2.58, 2.6, 2.61, 2.63, 2.64, 2.64, 2.7, 2.74]}, "next_atom_beyond_those_A": 3.45, "Voronoi_volume_A3": 14.6, "from_the_nearest_Cu_site_A": 0.06, "Bader_charge_e": 0.43}, "emptiest_Cu_site_before_it_was_emptied": {"height_A": -2.68, "neighbours_A": {"Cu": [2.41, 2.51, 2.51, 2.53, 2.54, 2.55, 2.55, 2.56, 2.56, 2.56, 2.56]}, "next_atom_beyond_those_A": 3.48, "Voronoi_volume_A3": 12.3}, "nearest_atom_to_that_site_now_A": 2.35, "In_to_that_A": 2.51, "over_the_lowest_form_eV": {"r²SCAN": 0.89}}, {"form": "D", "In": {"height_A": -2.62, "neighbours_A": {"Cu": [2.5, 2.58, 2.58, 2.61, 2.62, 2.62, 2.66, 2.67, 2.68, 2.71]}, "next_atom_beyond_those_A": 3.39, "Voronoi_volume_A3": 14.6, "from_the_nearest_Cu_site_A": 0.11, "Bader_charge_e": 0.43}, "emptiest_Cu_site_before_it_was_emptied": {"height_A": -2.68, "neighbours_A": {"Cu": [2.41, 2.51, 2.51, 2.53, 2.54, 2.55, 2.55, 2.56, 2.56, 2.56, 2.56]}, "next_atom_beyond_those_A": 3.48, "Voronoi_volume_A3": 12.3}, "nearest_atom_to_that_site_now_A": 2.24, "In_to_that_A": 2.64, "over_the_lowest_form_eV": {"r²SCAN": 0.92}}, {"form": "E", "In": {"height_A": -2.6, "neighbours_A": {"Cu": [2.52, 2.54, 2.59, 2.6, 2.62, 2.62, 2.73, 2.73, 2.75, 2.85]}, "next_atom_beyond_those_A": 3.14, "Voronoi_volume_A3": 15.0, "from_the_nearest_Cu_site_A": 0.27, "Bader_charge_e": 0.43}, "emptiest_Cu_site_before_it_was_emptied": {"height_A": -2.71, "neighbours_A": {"Cu": [2.5, 2.5, 2.51, 2.51, 2.52, 2.53, 2.53, 2.54, 2.54, 2.55, 2.55, 2.56]}, "next_atom_beyond_those_A": 3.55, "Voronoi_volume_A3": 11.4}, "nearest_atom_to_that_site_now_A": 2.26, "In_to_that_A": 2.41, "over_the_lowest_form_eV": {"r²SCAN": 0.93}}], "lowest_form_over_the_lowest_state_of_In_here_eV": {"r²SCAN": 0.22, "PBEsol": 0.3, "RPBE": 0.17}, "main_hops": [{"hop": 1, "between_forms": ["C", "D"], "atoms_that_move_A": [["In", 2.58]], "In_at_the_top": {"height_A": -2.77, "neighbours_A": {"Cu": [2.42, 2.48, 2.56, 2.57, 2.7, 2.71, 2.81, 2.87]}, "next_atom_beyond_those_A": 3.1, "Voronoi_volume_A3": 15.6, "Bader_charge_e": 0.47}, "top_over_its_two_ends_eV": {"r²SCAN": [0.24, 0.21]}, "top_over_the_lowest_form_eV": {"r²SCAN": 1.13}}, {"hop": 2, "between_forms": ["B", "D"], "atoms_that_move_A": [["Cu", 2.54]], "Cu_at_the_top": {"height_A": -2.5, "neighbours_A": {"Cu": [2.34, 2.44, 2.45, 2.57, 2.75, 2.92, 2.96]}, "next_atom_beyond_those_A": 3.0, "Voronoi_volume_A3": 15.5, "Bader_charge_e": 0.09}, "top_over_its_two_ends_eV": {"r²SCAN": [0.51, 0.46]}, "top_over_the_lowest_form_eV": {"r²SCAN": 1.38}}, {"hop": 3, "between_forms": ["one that isn't listed", "E"], "atoms_that_move_A": [["Cu", 2.34]], "Cu_at_the_top": {"height_A": -1.66, "neighbours_A": {"Cu": [2.33, 2.37, 2.46, 2.46, 2.58, 2.68, 2.94], "In": [2.74], "N": [2.78]}, "next_atom_beyond_those_A": 3.13, "Voronoi_volume_A3": 14.9, "Bader_charge_e": 0.09}, "top_over_the_lowest_form_eV": {"r²SCAN": 1.41}}, {"hop": 4, "between_forms": ["B", "E"], "atoms_that_move_A": [["Cu", 2.27]], "Cu_at_the_top": {"height_A": -2.75, "neighbours_A": {"Cu": [2.33, 2.33, 2.34, 2.37, 2.6, 2.66, 2.77]}, "next_atom_beyond_those_A": 3.17, "Voronoi_volume_A3": 14.7, "Bader_charge_e": 0.05}, "top_over_its_two_ends_eV": {"r²SCAN": [0.57, 0.51]}, "top_over_the_lowest_form_eV": {"r²SCAN": 1.44}}], "lowest_route_along_[-101]": {"hops_in_a_repeat": 19, "repeat_A": {"[-101]": 3.8, "[1-21]": 6.57}, "highest_hop": 4, "migration_barrier_eV": {"r²SCAN": 1.44, "PBEsol": 1.51, "RPBE": 1.22}}, "lowest_route_along_[1-21]": {"hops_in_a_repeat": 19, "repeat_A": {"[-101]": 3.8, "[1-21]": 6.57}, "highest_hop": 4, "migration_barrier_eV": {"r²SCAN": 1.44, "PBEsol": 1.51, "RPBE": 1.22}}}, {"defect": "In as an interstitial, or on a site beside an interstitial Cu atom", "searched": {"PET-MAD": {"starts": 178, "forms": 35, "paths": 449}, "r²SCAN": {"forms": 10, "paths": 6, "further_tops_looked_at": 24}}, "forms": [{"form": "A", "In": {"height_A": -2.55, "neighbours_A": {"Cu": [2.58, 2.59, 2.59, 2.6, 2.61, 2.62, 2.66, 2.73, 2.74, 2.77, 2.78]}, "next_atom_beyond_those_A": 3.3, "Voronoi_volume_A3": 14.5, "from_the_nearest_Cu_site_A": 0.24, "Bader_charge_e": 0.47}, "Cu_atom_farthest_off_a_site": {"height_A": -1.21, "neighbours_A": {"N": [2.09], "Si": [2.21], "Cu": [2.28, 2.34, 2.46, 2.47, 2.64, 2.65]}, "next_atom_beyond_those_A": 2.73, "Voronoi_volume_A3": 11.8, "from_the_nearest_Cu_site_A": 1.86}, "In_to_that_A": 2.73, "host_atoms_well_off_their_sites": 1, "over_the_lowest_form_eV": {"r²SCAN": 0.0}}, {"form": "B", "In": {"height_A": -0.78, "neighbours_A": {"N": [2.21], "Cu": [2.53, 2.59, 2.61, 2.64, 2.65, 2.8, 2.82], "Si": [2.81]}, "next_atom_beyond_those_A": 2.98, "Voronoi_volume_A3": 14.4, "from_the_nearest_Cu_site_A": 0.14, "Bader_charge_e": 0.73}, "Cu_atom_farthest_off_a_site": {"height_A": -1.2, "neighbours_A": {"N": [1.96], "Cu": [2.32, 2.32, 2.38, 2.61, 2.65], "Si": [2.62, 2.64]}, "next_atom_beyond_those_A": 2.74, "Voronoi_volume_A3": 12.8, "from_the_nearest_Cu_site_A": 2.09}, "In_to_that_A": 2.98, "host_atoms_well_off_their_sites": 1, "over_the_lowest_form_eV": {"r²SCAN": 0.06}}, {"form": "C", "In": {"height_A": -2.27, "neighbours_A": {"Cu": [2.6, 2.6, 2.61, 2.62, 2.7, 2.71, 2.77, 2.78, 2.85, 2.93, 3.07, 3.16]}, "next_atom_beyond_those_A": 3.32, "Voronoi_volume_A3": 16.0, "from_the_nearest_Cu_site_A": 0.58, "Bader_charge_e": 0.53}, "Cu_atom_farthest_off_a_site": {"height_A": -1.2, "neighbours_A": {"N": [2.11], "Si": [2.24], "Cu": [2.35, 2.36, 2.4, 2.45, 2.46]}, "next_atom_beyond_those_A": 2.85, "Voronoi_volume_A3": 11.7, "from_the_nearest_Cu_site_A": 1.94}, "In_to_that_A": 2.85, "host_atoms_well_off_their_sites": 2, "over_the_lowest_form_eV": {"r²SCAN": 1.52}}], "lowest_form_over_the_lowest_state_of_In_here_eV": {"r²SCAN": 0.6, "PBEsol": 0.64, "RPBE": 0.35}, "main_hops": [{"hop": 1, "between_forms": ["B", "C"], "atoms_that_move_A": [["Cu", 2.69], ["In", 1.95], ["Cu", 0.92]], "In_at_the_top": {"height_A": -0.71, "neighbours_A": {"N": [2.25], "Cu": [2.5, 2.55, 2.58, 2.62, 2.66, 2.66, 2.69], "Si": [2.8]}, "next_atom_beyond_those_A": 3.09, "Voronoi_volume_A3": 14.0, "Bader_charge_e": 0.67}, "top_over_its_two_ends_eV": {"r²SCAN": [1.8, 0.35]}, "top_over_the_lowest_form_eV": {"r²SCAN": 1.86}}, {"hop": 2, "between_forms": ["B", "B"], "atoms_that_move_A": [["Cu", 4.15], ["Cu", 3.63]], "Cu_at_the_top": {"height_A": -1.23, "neighbours_A": {"Cu": [2.21, 2.3, 2.39, 2.44, 2.56, 2.57], "Si": [2.25], "N": [2.42], "In": [2.62]}, "next_atom_beyond_those_A": 2.94, "Voronoi_volume_A3": 12.2, "Bader_charge_e": -0.1}, "top_over_its_two_ends_eV": {"r²SCAN": [1.88, 1.88]}, "top_over_the_lowest_form_eV": {"r²SCAN": 1.94}}, {"hop": 3, "between_forms": ["C", "A"], "atoms_that_move_A": [["Cu", 3.26]], "Cu_at_the_top": {"height_A": -1.01, "neighbours_A": {"N": [2.01], "Si": [2.24], "Cu": [2.29, 2.35, 2.58], "In": [2.38]}, "next_atom_beyond_those_A": 2.66, "Voronoi_volume_A3": 12.5, "Bader_charge_e": 0.12}, "top_over_its_two_ends_eV": {"r²SCAN": [0.47, 1.99]}, "top_over_the_lowest_form_eV": {"r²SCAN": 1.99}}], "lowest_route_along_[-101]": {"hops_in_a_repeat": 9, "repeat_A": {"[-101]": 7.59, "[1-21]": 0.0}, "highest_hop": 3, "migration_barrier_eV": {"r²SCAN": 1.99, "PBEsol": 2.08, "RPBE": 1.59}}, "lowest_route_along_[1-21]": {"hops_in_a_repeat": 9, "repeat_A": {"[-101]": 3.79, "[1-21]": 6.57}, "highest_hop": 3, "migration_barrier_eV": {"r²SCAN": 1.99, "PBEsol": 2.08, "RPBE": 1.59}}}], "result": {"in the perfect crystal": {"carried_in_r²SCAN_by": "In in place of Cu, with one Cu vacancy", "activation_energy_eV": {"r²SCAN": 1.69, "PBEsol": 1.8, "RPBE": 1.47}}, "along [-101]": {"carried_in_r²SCAN_by": "In in place of Cu, with one Cu vacancy", "activation_energy_eV": {"r²SCAN": 1.66, "PBEsol": 1.8, "RPBE": 1.39}}, "along [1-21]": {"carried_in_r²SCAN_by": "In in place of Cu, with one Cu vacancy", "activation_energy_eV": {"r²SCAN": 1.66, "PBEsol": 1.8, "RPBE": 1.39}}, "segregation_energy_eV_negative_if_bound": {"r²SCAN": -0.41, "PBEsol": -0.44, "RPBE": -0.41}, "easiest_top_over_the_lowest_state_in_the_perfect_crystal_eV": {"r²SCAN": 1.25, "PBEsol": 1.36, "RPBE": 0.99}, "easiest_direction_less_the_perfect_crystal_eV": {"r²SCAN": -0.03, "PBEsol": 0.01, "RPBE": -0.08}, "agreement": "In RPBE the activation energy is lower along the interface. In r²SCAN and PBEsol the difference is within 0.05 eV of zero. They span 0.09 eV, or 112% of the largest.", "with_the_segregation_energy_counted": {"about": "That difference plus the segregation energy is the change in the activation energy of the flux of In, while it's dilute and in equilibrium with the perfect crystal. A strongly bound one soon fills its sites, and then gains less.", "easiest_direction_less_the_perfect_crystal_eV": {"r²SCAN": -0.45, "PBEsol": -0.43, "RPBE": -0.48}, "agreement": "The methods agree on the sign. In r²SCAN, PBEsol and RPBE that flux has a lower activation energy along the interface. They span 0.05 eV, or 10% of the largest."}, "log10_rates": {"about": "The common logarithm of (kT/h) exp(−E/kT), per second, with that activation energy as E. The prefactor is assumed, and entropies and correlation are left out, so it may be off by a few powers of ten.", "at_100_C": {"easiest direction": {"r²SCAN": -9.5, "PBEsol": -11.4, "RPBE": -5.9, "spread": 5.5}, "perfect crystal": {"r²SCAN": -9.9, "PBEsol": -11.4, "RPBE": -7.0, "spread": 4.4}}, "at_400_C": {"easiest direction": {"r²SCAN": 0.7, "PBEsol": -0.3, "RPBE": 2.7, "spread": 3.0}, "perfect crystal": {"r²SCAN": 0.5, "PBEsol": -0.3, "RPBE": 2.1, "spread": 2.4}}}}, "structures": {"of": "In in place of Cu, with one Cu vacancy, at the interface, relaxed in r²SCAN", "cell_A": [[7.5849, 0.0, 0.0], [-3.7924, 6.5687, 0.0], [0.0, 0.0, 25.8632]], "interface_at_z_A": 12.93, "symbols": "Si Si Si N N N N Si Si Si N N N N Cu Cu Cu Cu Cu Cu Cu Cu Cu Si Si Si N N N N Si Si Si N N N N Si Si Si N N N N Si Si Si N N N N Si Si Si N N N N Si Si Si N N N N Cu Cu Cu Cu Cu Cu Cu Cu Cu Cu Cu Cu Cu Cu Cu Cu Cu Cu Cu Cu Cu Cu Cu Cu Cu Cu Cu Cu Cu Cu Cu Cu Cu Cu Cu Cu Cu Cu Cu Cu Cu Cu Cu Cu Cu Cu Cu Cu Cu In", "lowest_form_A": [[0.22, 2.67, 22.4], [1.38, 5.42, 22.4], [-1.58, 5.06, 22.4], [0.01, 4.39, 22.44], [6.22, 1.98, 22.35], [2.78, 4.4, 22.35], [2.4, 0.21, 22.35], [3.6, 3.95, 23.8], [2.38, 1.15, 23.8], [5.42, 1.49, 23.8], [3.8, 2.2, 23.8], [-2.41, 4.61, 23.84], [1.02, 2.18, 23.84], [1.41, 6.37, 23.84], [2.53, 3.04, 25.83], [1.3, 5.21, 25.47], [3.7, 0.68, 25.83], [5.16, 2.87, 25.83], [3.75, 5.14, 25.85], [6.37, 0.77, 25.85], [0.07, 2.86, 25.47], [-1.35, 5.09, 25.47], [1.28, 0.68, 25.85], [0.22, 2.66, 13.64], [1.35, 5.52, 13.67], [-1.66, 5.04, 13.6], [-0.01, 4.41, 13.49], [6.2, 2.04, 13.66], [2.73, 4.53, 13.68], [2.4, 0.21, 13.6], [3.56, 3.97, 15.06], [2.4, 1.18, 15.05], [5.35, 1.57, 15.09], [3.76, 2.25, 14.98], [-2.42, 4.62, 15.11], [1.01, 2.2, 15.11], [1.33, 6.42, 15.15], [0.19, 2.69, 16.56], [1.37, 5.44, 16.57], [-1.59, 5.1, 16.55], [-0.01, 4.41, 16.53], [6.19, 1.99, 16.56], [2.78, 4.43, 16.55], [2.38, 0.25, 16.53], [3.59, 3.93, 18.0], [2.4, 1.18, 17.99], [5.37, 1.53, 18.01], [3.78, 2.22, 17.99], [-2.41, 4.64, 18.01], [1.0, 2.19, 18.01], [1.4, 6.38, 18.03], [0.2, 2.68, 19.47], [1.38, 5.43, 19.48], [-1.58, 5.08, 19.47], [0.0, 4.4, 19.47], [6.2, 1.98, 19.46], [2.79, 4.41, 19.46], [2.38, 0.24, 19.45], [3.6, 3.92, 20.91], [2.41, 1.17, 20.91], [5.38, 1.51, 20.91], [3.8, 2.2, 20.93], [-2.4, 4.62, 20.92], [1.01, 2.19, 20.92], [1.41, 6.36, 20.93], [3.81, 2.18, 1.98], [2.51, 4.39, 1.97], [1.27, 6.54, 1.94], [-1.21, 2.2, 1.96], [-2.5, 4.36, 1.95], [0.01, -0.01, 2.01], [1.28, 2.19, 1.95], [0.01, 4.37, 1.67], [-1.25, 6.51, 1.96], [5.08, 1.43, 4.0], [3.8, 3.63, 4.01], [2.54, 5.81, 4.03], [0.02, 1.44, 4.03], [-1.23, 3.63, 3.98], [-2.51, 5.8, 4.03], [2.54, 1.42, 4.01], [1.27, 3.63, 3.99], [0.02, 5.78, 3.98], [0.02, 2.88, 6.08], [-1.24, 5.06, 6.06], [1.28, 0.68, 6.08], [2.54, 2.88, 6.07], [1.28, 5.06, 6.09], [3.82, 0.68, 6.05], [5.09, 2.88, 6.05], [3.81, 5.07, 6.08], [6.35, 0.68, 6.07], [1.29, 2.13, 8.14], [0.04, 4.31, 8.15], [2.55, -0.07, 8.12], [3.82, 2.14, 8.1], [2.55, 4.32, 8.17], [5.09, -0.05, 8.12], [6.34, 2.12, 8.12], [-2.51, 4.33, 8.12], [0.02, -0.07, 8.15], [2.62, 1.35, 10.13], [0.04, 5.75, 10.16], [5.06, 1.41, 10.21], [3.86, 3.58, 10.2], [2.54, 5.78, 10.24], [-0.02, 1.36, 10.17], [-1.26, 3.6, 10.14], [-2.47, 5.79, 10.27], [6.26, 0.62, 12.25], [5.16, 2.99, 12.24], [3.91, 5.08, 12.24], [1.23, 1.02, 12.21], [3.8, 0.58, 12.22], [1.32, 3.51, 10.95]], "top_of_the_easiest_route_A": [[0.22, 2.67, 22.4], [1.38, 5.42, 22.4], [-1.58, 5.06, 22.4], [0.01, 4.39, 22.44], [6.22, 1.98, 22.35], [2.78, 4.4, 22.35], [2.4, 0.21, 22.35], [3.6, 3.95, 23.8], [2.38, 1.15, 23.8], [5.42, 1.49, 23.8], [3.8, 2.2, 23.8], [-2.41, 4.61, 23.84], [1.02, 2.18, 23.84], [1.41, 6.37, 23.84], [2.53, 3.04, 25.83], [1.3, 5.21, 25.47], [3.7, 0.68, 25.83], [5.16, 2.87, 25.83], [3.75, 5.14, 25.85], [6.37, 0.77, 25.85], [0.07, 2.86, 25.47], [-1.35, 5.09, 25.47], [1.28, 0.68, 25.85], [0.33, 2.66, 13.64], [1.41, 5.47, 13.64], [-1.59, 4.99, 13.63], [0.05, 4.38, 13.51], [6.33, 1.98, 13.7], [2.77, 4.4, 13.65], [2.42, 0.15, 13.65], [3.62, 3.9, 15.08], [2.46, 1.13, 15.08], [5.44, 1.5, 15.1], [3.84, 2.18, 14.99], [-2.38, 4.58, 15.14], [1.09, 2.19, 15.14], [1.42, 6.36, 15.14], [0.24, 2.66, 16.57], [1.42, 5.4, 16.57], [-1.55, 5.06, 16.57], [0.03, 4.37, 16.54], [6.24, 1.95, 16.57], [2.82, 4.38, 16.55], [2.42, 0.21, 16.56], [3.62, 3.9, 18.01], [2.44, 1.16, 18.01], [5.41, 1.5, 18.01], [3.82, 2.18, 17.99], [-2.38, 4.61, 18.02], [1.04, 2.17, 18.02], [1.44, 6.35, 18.02], [0.22, 2.66, 19.48], [1.4, 5.41, 19.48], [-1.56, 5.06, 19.48], [0.02, 4.38, 19.48], [6.23, 1.96, 19.47], [2.81, 4.39, 19.46], [2.41, 0.22, 19.46], [3.61, 3.91, 20.91], [2.42, 1.17, 20.91], [5.39, 1.5, 20.91], [3.81, 2.19, 20.93], [-2.4, 4.61, 20.93], [1.02, 2.18, 20.93], [1.42, 6.35, 20.92], [3.76, 2.21, 1.98], [2.46, 4.43, 1.95], [1.23, 6.58, 1.94], [-1.25, 2.23, 1.97], [-2.54, 4.39, 1.94], [-0.03, 0.02, 2.0], [1.23, 2.23, 1.94], [-0.03, 4.4, 1.66], [-1.3, 6.54, 1.96], [5.0, 1.5, 4.01], [3.72, 3.69, 4.0], [2.45, 5.88, 4.0], [-0.06, 1.5, 4.02], [-1.31, 3.7, 3.98], [-2.59, 5.86, 4.01], [2.46, 1.48, 4.0], [1.18, 3.69, 3.96], [-0.06, 5.86, 3.96], [-0.1, 2.97, 6.08], [-1.34, 5.18, 6.04], [1.16, 0.77, 6.05], [2.43, 2.95, 6.04], [1.16, 5.16, 6.04], [3.71, 0.78, 6.05], [4.97, 2.98, 6.06], [3.68, 5.17, 6.02], [6.22, 0.8, 6.08], [1.12, 2.21, 8.12], [-0.16, 4.43, 8.12], [2.42, 0.11, 8.1], [3.71, 2.29, 8.14], [2.39, 4.36, 8.04], [4.93, 0.05, 8.11], [6.17, 2.3, 8.24], [-2.66, 4.53, 8.02], [-0.16, 0.07, 8.1], [2.45, 1.62, 10.18], [0.82, 3.53, 10.19], [-0.26, 5.8, 10.14], [4.88, 1.33, 10.24], [4.98, 3.68, 10.18], [-0.22, 1.46, 10.24], [-2.62, 6.05, 10.16], [2.48, 3.05, 12.16], [6.25, 0.57, 12.31], [5.18, 2.85, 12.35], [4.11, 5.01, 12.23], [1.21, 0.93, 12.22], [3.76, 0.65, 12.26], [2.38, 5.5, 10.35]]}, "notes_on_the_results": {"doubts": ["For In as an interstitial, or on a site beside an interstitial Cu atom, at the interface: at its highest point in either direction the two sides have sheared by 0.4 Å, which one defect couldn't do to a wide interface, so that barrier may depend on the cell's width."]}, "run_times": ["search for forms and paths on the learned potential PET-MAD, 22 runs (107 to 117 atoms): 3 to 5,518 s each on 8 vCPUs (AMD EPYC, Intel Xeon).", "search for forms and paths on the learned potential PET-MAD, 2 runs (115 to 117 atoms): 1,482 to 4,573 s each on 16 vCPUs (AMD EPYC).", "force constants on the learned potential PET-MAD, from which DFT's optimiser starts, 17 runs (115 to 117 atoms): 41 to 190 s each on 8 vCPUs (AMD EPYC).", "r²SCAN relaxations of forms, paths and saddles in the DFT code, 25 runs (115 to 117 atoms): 10 to 200 s each on one H100.", "r²SCAN single point, with a search for lower electronic states, in the DFT code, 22 runs (107 to 117 atoms): 30 to 42 s each on one H100.", "PBEsol stresses of the perfect crystal, for its lattice, in the DFT code (1 atoms): 4 s on 16 vCPUs (AMD EPYC).", "PBEsol single point, with a search for lower electronic states, in the DFT code, 12 runs (107 to 117 atoms): 19 to 36 s each on one H100.", "RPBE stresses of the perfect crystal, for its lattice, in the DFT code (1 atoms): 5 s on 16 vCPUs (AMD EPYC).", "RPBE single point, with a search for lower electronic states, in the DFT code, 12 runs (107 to 117 atoms): 20 to 42 s each on one H100.", "r²SCAN single point, with a search for lower electronic states, in the DFT code (116 atoms): 39 s on one H200.", "PBEsol single point, with a search for lower electronic states, in the DFT code (116 atoms): 24 s on one H200.", "RPBE single point, with a search for lower electronic states, in the DFT code (116 atoms): 19 s on one H200.", "r²SCAN relaxations of forms, paths and saddles in the DFT code, 5 runs (107 to 108 atoms): 177 to 550 s each on 8 vCPUs (AMD EPYC, AMD EPYC 9755, Intel Xeon)."]}